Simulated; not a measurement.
{"series": "Ordered monolayers: R = butyl; bare Pd(111); 5.09 molecules per nm²", "what_changes": "the head", "about": "These values are gathered from the members' own records, and the series may have further members that aren't given here. A pair of members is compared in the methods that have both. The methods disagree on it if two put it in opposite orders, each by more than any stated margin, and it's otherwise too close to tell if one is within that margin. Signs are counted likewise. A percentage is null where the mean size is within the margin. Agreement between methods doesn't show that they're right.", "quantities": [{"quantity": "the energy of the equation, per molecule, in eV", "methods_and_checks": ["Plane-wave PAW DFT in VASP 6.6.1, at 0 K with no vibrations. rev-vdW-DF2 relaxed the structures, and r²SCAN+rVV10, optB88-vdW and BEEF-vdW are single points on those. These calculations missed our marks against measured monolayers, as their changes of work function are off by 69 to 87%, mostly too negative, and their energies are unchecked. A second, harder search of 55 random layers found a packing over 0.1 eV lower for 3 of them, by up to 0.3 eV (16%). It moved their changes of work function, which depend strongly on the packing, by about 0.14 eV (12%) on average, and by up to 1.6 eV."], "members": [{"member": "R–COOH → RCOO* + ½ H₂", "rev-vdW-DF2": -0.54, "r²SCAN+rVV10": -0.69, "optB88-vdW": -0.77, "BEEF-vdW": -0.14}, {"member": "R–NH₂ → RNH₂*", "rev-vdW-DF2": -1.1, "r²SCAN+rVV10": -1.22, "optB88-vdW": -1.23, "BEEF-vdW": -0.61}, {"member": "R–PO(OH)₂ → RPO₃H* + ½ H₂", "rev-vdW-DF2": -1.11, "r²SCAN+rVV10": -1.38, "optB88-vdW": -1.36, "BEEF-vdW": -0.39}, {"member": "R–SH → RS* + ½ H₂", "rev-vdW-DF2": -1.74, "r²SCAN+rVV10": -1.89, "optB88-vdW": -1.79, "BEEF-vdW": -1.14}], "agreement": {"margin": 0.1, "all methods": {"on_each_member's_sign": {"agree": 4, "disagree": 0}, "on_each_pair's_order": {"agree": 5, "disagree": 1}}, "r²SCAN+rVV10 against rev-vdW-DF2": {"on_each_member's_sign": {"agree": 4, "disagree": 0}, "on_each_pair's_order": {"agree": 5, "disagree": 0, "too_close_to_tell": 1}, "mean_difference": -0.172, "mean_absolute_difference_as_percent_of_the_mean_size": 15.4, "mean_absolute_difference_in_changes_between_members_as_percent_of_their_mean_size": 12.5}, "optB88-vdW against rev-vdW-DF2": {"on_each_member's_sign": {"agree": 4, "disagree": 0}, "on_each_pair's_order": {"agree": 5, "disagree": 0, "too_close_to_tell": 1}, "mean_difference": -0.165, "mean_absolute_difference_as_percent_of_the_mean_size": 14.7, "mean_absolute_difference_in_changes_between_members_as_percent_of_their_mean_size": 19.4}, "BEEF-vdW against rev-vdW-DF2": {"on_each_member's_sign": {"agree": 4, "disagree": 0}, "on_each_pair's_order": {"agree": 5, "disagree": 0, "too_close_to_tell": 1}, "mean_difference": 0.553, "mean_absolute_difference_as_percent_of_the_mean_size": 49.2, "mean_absolute_difference_in_changes_between_members_as_percent_of_their_mean_size": 29.6}}}, {"quantity": "the change of work function, in eV", "methods_and_checks": ["Plane-wave PAW DFT in VASP 6.6.1, at 0 K with no vibrations. rev-vdW-DF2 relaxed the structures, and r²SCAN+rVV10, optB88-vdW and BEEF-vdW are single points on those. These calculations missed our marks against measured monolayers, as their changes of work function are off by 69 to 87%, mostly too negative, and their energies are unchecked. A second, harder search of 55 random layers found a packing over 0.1 eV lower for 3 of them, by up to 0.3 eV (16%). It moved their changes of work function, which depend strongly on the packing, by about 0.14 eV (12%) on average, and by up to 1.6 eV."], "members": [{"member": "R–COOH → RCOO* + ½ H₂", "rev-vdW-DF2": -1.42, "r²SCAN+rVV10": -1.3, "optB88-vdW": -1.38, "BEEF-vdW": -1.19}, {"member": "R–NH₂ → RNH₂*", "rev-vdW-DF2": -3.18, "r²SCAN+rVV10": -3.18, "optB88-vdW": -3.17, "BEEF-vdW": -3.08}, {"member": "R–PO(OH)₂ → RPO₃H* + ½ H₂", "rev-vdW-DF2": -1.71, "r²SCAN+rVV10": -1.57, "optB88-vdW": -1.67, "BEEF-vdW": -1.46}, {"member": "R–SH → RS* + ½ H₂", "rev-vdW-DF2": -1.77, "r²SCAN+rVV10": -1.67, "optB88-vdW": -1.73, "BEEF-vdW": -1.56}], "agreement": {"margin": 0.3, "all methods": {"on_each_member's_sign": {"agree": 4, "disagree": 0}, "on_each_pair's_order": {"agree": 4, "disagree": 0, "too_close_to_tell": 2}}, "r²SCAN+rVV10 against rev-vdW-DF2": {"on_each_member's_sign": {"agree": 4, "disagree": 0}, "on_each_pair's_order": {"agree": 4, "disagree": 0, "too_close_to_tell": 2}, "mean_difference": 0.09, "mean_absolute_difference_as_percent_of_the_mean_size": 4.5, "mean_absolute_difference_in_changes_between_members_as_percent_of_their_mean_size": 8.2}, "optB88-vdW against rev-vdW-DF2": {"on_each_member's_sign": {"agree": 4, "disagree": 0}, "on_each_pair's_order": {"agree": 4, "disagree": 0, "too_close_to_tell": 2}, "mean_difference": 0.0325, "mean_absolute_difference_as_percent_of_the_mean_size": 1.6, "mean_absolute_difference_in_changes_between_members_as_percent_of_their_mean_size": 1.7}, "BEEF-vdW against rev-vdW-DF2": {"on_each_member's_sign": {"agree": 4, "disagree": 0}, "on_each_pair's_order": {"agree": 4, "disagree": 0, "too_close_to_tell": 2}, "mean_difference": 0.198, "mean_absolute_difference_as_percent_of_the_mean_size": 9.8, "mean_absolute_difference_in_changes_between_members_as_percent_of_their_mean_size": 8.8}}}]}